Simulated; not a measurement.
{"series": "Local modes of Ge_Zr–Si_Zr in monoclinic ZrO₂, by charge", "what_changes": "the charge", "about": "These values are gathered from the members' own records, and the series may have further members that aren't given here. A pair of members is compared in the methods that have both. The methods disagree on it if two put it in opposite orders, each by more than any stated margin, and it's otherwise too close to tell if one is within that margin. Signs are counted likewise. A percentage is null where the mean size is within the margin. Agreement between methods doesn't show that they're right.", "quantities": [{"quantity": "the harmonic wavenumber of the highest local vibrational mode of the defect's light atoms and their neighbours, in cm⁻¹", "methods_and_checks": ["Plane-wave PAW DFT in VASP, by finite displacements, in cells of 64 to 224 sites. Each method relaxes the defect itself, on one fixed lattice. A mode counts as local only outside the host's phonon bands, so a defect with none may still vibrate faster than one whose mode lies in a gap between them. Another method's value is for the mode that is highest in r²SCAN, though it may not be that method's own highest. It's r²SCAN's value times their ratio, which may be from a smaller cell or fewer k-points. A small v is a vacancy. For modes of heavier atoms, r²SCAN passed a check against 45 measured lines in semiconductors, with none in an oxide. It found no mode for one. Its harmonic values of the rest were 2.0% off on average and 9% at worst, and its changes between defects in one host were 8% off, with the right sign in 269 of the 270 that were over 3%. HSE06 was about 2% off, and PBEsol and RPBE 3 to 4% too low."], "members": [{"member": "-2", "note": "In r²SCAN it lies 14% above the host's phonon bands. The light atom with the largest share is Si (39%), which is nearest to O at 1.63 Å and O at 1.63 Å. Its form may be metastable in r²SCAN.", "r²SCAN": 921.0, "HSE06": 937.0, "PBEsol": 894.0, "RPBE": 895.0}, {"member": "0", "note": "In r²SCAN it lies 16% above the host's phonon bands. The light atom with the largest share is Si (20%), which is nearest to O at 1.64 Å and O at 1.65 Å.", "r²SCAN": 939.0, "HSE06": 940.0, "PBEsol": 902.0, "RPBE": 914.0}, {"member": "+1", "note": "In r²SCAN it lies 17% above the host's phonon bands. The light atom with the largest share is Si (25%), which is nearest to O at 1.63 Å and O at 1.64 Å.", "r²SCAN": 947.0, "HSE06": 953.0, "PBEsol": 904.0, "RPBE": 914.0}], "agreement": {"margin": 10.0, "all methods": {"on_each_member's_sign": {"agree": 3, "disagree": 0}, "on_each_pair's_order": {"agree": 0, "disagree": 0, "too_close_to_tell": 3}}, "HSE06 against r²SCAN": {"on_each_member's_sign": {"agree": 3, "disagree": 0}, "on_each_pair's_order": {"agree": 1, "disagree": 0, "too_close_to_tell": 2}, "mean_difference": 7.67, "mean_absolute_difference_as_percent_of_the_mean_size": 0.8, "mean_absolute_difference_in_changes_between_members_as_percent_of_their_mean_size": 57.7}, "PBEsol against r²SCAN": {"on_each_member's_sign": {"agree": 3, "disagree": 0}, "on_each_pair's_order": {"agree": 0, "disagree": 0, "too_close_to_tell": 3}, "mean_difference": -35.7, "mean_absolute_difference_as_percent_of_the_mean_size": 3.8, "mean_absolute_difference_in_changes_between_members_as_percent_of_their_mean_size": 61.5}, "RPBE against r²SCAN": {"on_each_member's_sign": {"agree": 3, "disagree": 0}, "on_each_pair's_order": {"agree": 2, "disagree": 0, "too_close_to_tell": 1}, "mean_difference": -28.0, "mean_absolute_difference_as_percent_of_the_mean_size": 3.0, "mean_absolute_difference_in_changes_between_members_as_percent_of_their_mean_size": 30.8}}}]}